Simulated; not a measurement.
{"formula": "YMg2Ir", "space_group": "Cmcm", "property": "plasma frequency and Fermi velocity", "method": {"name": "r²SCAN", "program": "The DFT code and BoltzTraP2 26.3.1", "known_error": "In our tests on 28 metals, its plasma frequencies missed the measured ones by 13% in the median and were mostly too high, most of all in the magnets Fe and FeSn, at 1.7 and 2.6 times the measured."}, "notes": ["BoltzTraP2 interpolated the bands from 1454 irreducible k-points. The sums over the Fermi surface are at 300 K, without spin–orbit coupling. The plasma frequency is Drude's, unscreened. All electrons are taken to have one mean free path λ, which isn't calculated. Correlations that make electrons heavier are left out."], "structure": {"cell": {"a": 4.154, "b": 9.883, "c": 8.341}, "sites": [["Y", "4c", 0, 0.0595, 0.25], ["Mg", "8f", 0, 0.3427, 0.0581], ["Ir", "4c", 0, 0.7615, 0.25]], "relaxed_in": "r²SCAN", "starting_structure": "a guess, made by putting other elements into a known structure and scaling its cell"}, "values": {"plasma_frequency_eV": 3.87, "rms_fermi_velocity_1e5_m_per_s": 4.71, "resistivity_times_mean_free_path_1e-16_ohm_m2": 16.3, "lowest_plasma_frequency_eV": 3.21, "highest_plasma_frequency_eV": 4.32, "resistivity_times_mean_free_path_along_best_axis_1e-16_ohm_m2": 13.2, "resistivity_times_mean_free_path_along_worst_axis_1e-16_ohm_m2": 23.0}, "ground_state": {"method": "r²SCAN", "program": "dft", "energy_above_hull_meV_per_atom": 25, "magnetic_order": "none"}, "notes_on_the_results": {"notes": ["The plasma frequency is 4.32 eV along a, 4.01 along c and 3.21 along b, with a root mean square of 3.87. On their own k-mesh, these sums have 0.55 states per eV and atom at the Fermi level.", "The resistivity times λ is 13.2 × 10⁻¹⁶ Ω m² along a, 15.5 along c and 23.0 along b, with a harmonic mean of 16.3."]}, "run_times": {"this_property": ["r²SCAN single point with band energies (8 atoms, 240 k-points, bands at 90 k-points): 20 s on 4 vCPUs (Intel Xeon).", "r²SCAN single point with band energies, 6 runs (8 atoms, 240 k-points): from 6 s (bands at 320 k-points) to 13 s (bands at 1,454 k-points) on 16 vCPUs, summing to 52 s.", "BoltzTraP2, band interpolation and Boltzmann transport, 4 runs (8 atoms, 6 bands): from 6 s (90 irreducible k-points) to 13 s (1,454 irreducible k-points) on 4 vCPUs (Intel Xeon), summing to 31 s.", "Together these used 17 vCPU-minutes."]}}